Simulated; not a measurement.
{"material": "amorphous Si₇₈Sc₂₂ oxide", "family": "silicate, aluminate and oxynitride glasses", "design": {"Al": 0, "Mg": 0, "Sr": 0, "La": 0, "Y": 0, "Sc": 22, "Ta": 0, "Ti": 0, "nitrogen": 0}, "nominal_atomic_percent": {"Si": 26.99, "Sc": 7.61, "O": 65.4}, "method": "One small cell of this glass, which a learned potential quenched from the melt. r²SCAN in the DFT code relaxed the atoms without spin, in a cell whose volume the potential had set, and HSE06 was run on the result. A gap lies between a cell's highest filled and lowest empty levels at Γ, so tail and defect states count. The formation energy is from the elements' crystals and O₂ and N₂ molecules, with no correction. The quench is many orders of magnitude faster than any real melt's, and the glass has no hydrogen or pores, so a deposited film may be denser or lighter. This composition may crystallise or unmix when it is really melted.", "check_against_measurements": "None of these values has been checked against measurements.", "atoms_in_the_cell": {"O": 53, "Sc": 6, "Si": 22}, "shows_crystalline_order": false, "formation_energy_ev_per_atom": -3.058, "r2scan_gap_ev": 4.774, "hse06_gap_ev": 6.098, "relaxation": {"converged": true, "steps": 7, "energy_change_ev": -0.088, "largest_force_left_ev_per_angstrom": 0.038}, "structure_from_the_learned_potential": {"cubic_cell_side_angstrom": 10.545, "positions_angstrom": {"O": [[5.568, 1.508, 2.121], [4.406, 3.079, 4.413], [9.441, 0.262, 5.046], [2.095, 4.49, 0.331], [5.769, 10.01, 0.08], [6.915, 1.142, 5.454], [8.106, 1.929, 8.872], [8.225, 0.711, 0.634], [4.359, 3.699, 1.273], [1.222, 8.84, 8.146], [6.97, 4.512, 5.144], [9.703, 7.537, 3.066], [3.631, 7.738, 7.925], [9.062, 3.469, 6.126], [8.981, 3.169, 0.436], [6.936, 7.581, 8.343], [3.791, 6.255, 1.209], [3.456, 10.539, 8.706], [5.406, 1.807, 8.256], [6.297, 3.012, 10.396], [3.382, 8.728, 0.384], [1.376, 6.746, 9.75], [9.714, 4.967, 3.997], [9.554, 5.515, 1.396], [1.524, 6.782, 6.579], [6.82, 3.821, 7.721], [5.652, 9.776, 7.732], [2.158, 4.755, 8.141], [2.675, 9.054, 5.835], [7.931, 9.376, 6.504], [0.005, 1.265, 9.831], [2.126, 7.972, 2.526], [7.766, 8.676, 1.115], [2.709, 4.667, 3.043], [8.047, 5.524, 9.778], [6.712, 3.791, 2.478], [0.394, 9.015, 0.043], [3.338, 5.119, 5.694], [0.937, 4.274, 5.825], [5.075, 5.529, 3.747], [4.853, 8.399, 2.395], [9.554, 7.462, 8.77], [7.919, 9.758, 9.156], [8.335, 5.798, 7.095], [2.741, 0.766, 0.88], [0.298, 0.049, 2.86], [1.542, 0.72, 5.105], [7.556, 6.143, 3.121], [7.21, 9.61, 3.979], [10.439, 4.654, 9.501], [4.036, 0.756, 6.2], [3.836, 0.063, 3.812], [10.477, 2.475, 4.102]], "Sc": [[6.84, 8.183, 2.753], [4.495, 8.771, 9.312], [0.373, 8.802, 2.136], [4.27, 10.475, 1.622], [5.361, 1.42, 4.282], [1.647, 0.175, 10.001]], "Si": [[9.067, 1.729, 10.195], [2.953, 10.507, 5.181], [7.889, 10.414, 5.221], [3.824, 4.559, 4.26], [7.181, 9.148, 7.881], [3.197, 4.77, 1.48], [7.783, 4.364, 6.543], [1.432, 5.133, 9.548], [2.312, 8.108, 7.103], [8.226, 6.554, 8.524], [3.487, 7.759, 1.722], [6.561, 4.912, 3.652], [9.226, 4.698, 0.038], [4.609, 0.541, 7.719], [10.199, 3.778, 5.0], [0.158, 0.862, 4.228], [1.986, 5.221, 6.574], [6.663, 2.656, 8.843], [9.244, 6.027, 2.899], [7.412, 9.927, 0.165], [5.771, 2.962, 1.393], [0.428, 7.991, 9.324]]}}, "structure_relaxed_by_dft": {"cubic_cell_side_angstrom": 10.545, "positions_angstrom": {"O": [[5.538, 1.519, 2.137], [4.42, 3.133, 4.384], [9.447, 0.287, 5.072], [2.122, 4.488, 0.297], [5.742, 10.06, 0.074], [6.895, 1.089, 5.407], [8.132, 1.93, 8.883], [8.224, 0.7, 0.655], [4.376, 3.729, 1.286], [1.213, 8.856, 8.177], [6.95, 4.558, 5.154], [9.687, 7.531, 3.047], [3.596, 7.703, 7.98], [9.031, 3.445, 6.091], [8.986, 3.159, 0.452], [6.964, 7.581, 8.348], [3.791, 6.285, 1.169], [3.468, 10.514, 8.69], [5.444, 1.754, 8.264], [6.298, 2.972, 10.402], [3.355, 8.772, 0.379], [1.383, 6.739, 9.734], [9.688, 4.948, 3.979], [9.556, 5.513, 1.383], [1.507, 6.8, 6.588], [6.822, 3.799, 7.724], [5.65, 9.734, 7.732], [2.153, 4.755, 8.115], [2.695, 9.058, 5.879], [7.937, 9.368, 6.504], [0.015, 1.254, 9.87], [2.151, 7.983, 2.535], [7.71, 8.672, 1.079], [2.703, 4.717, 3.013], [8.049, 5.499, 9.781], [6.71, 3.779, 2.496], [0.413, 9.004, 0.073], [3.308, 5.147, 5.66], [0.897, 4.304, 5.825], [5.068, 5.56, 3.713], [4.86, 8.415, 2.359], [9.554, 7.454, 8.812], [7.904, 9.791, 9.155], [8.354, 5.768, 7.12], [2.714, 0.783, 0.858], [0.348, 0.027, 2.912], [1.547, 0.724, 5.166], [7.541, 6.144, 3.098], [7.3, 9.539, 3.966], [10.45, 4.647, 9.499], [4.055, 0.763, 6.199], [3.813, 0.068, 3.824], [10.516, 2.47, 4.106]], "Sc": [[6.845, 8.169, 2.729], [4.487, 8.769, 9.328], [0.394, 8.791, 2.162], [4.239, 10.512, 1.613], [5.318, 1.44, 4.29], [1.655, 0.154, 9.984]], "Si": [[9.076, 1.711, 10.222], [2.956, 10.502, 5.201], [7.903, 10.39, 5.205], [3.811, 4.599, 4.227], [7.19, 9.15, 7.878], [3.207, 4.797, 1.455], [7.777, 4.356, 6.54], [1.441, 5.133, 9.527], [2.3, 8.112, 7.138], [8.241, 6.541, 8.538], [3.494, 7.787, 1.697], [6.55, 4.92, 3.643], [9.24, 4.681, 0.034], [4.631, 0.51, 7.708], [10.181, 3.771, 4.986], [0.181, 0.86, 4.264], [1.967, 5.243, 6.559], [6.678, 2.627, 8.846], [9.231, 6.025, 2.883], [7.376, 9.948, 0.157], [5.773, 2.959, 1.402], [0.435, 7.993, 9.35]]}}, "run_times": ["a learned potential's quench at 7 K/ps in LAMMPS, 4 melts to a run, 4 runs (399 to 401 atoms): 2,831 to 3,118 s each on 4 vCPUs (AMD EPYC, Intel Xeon).", "a learned potential's quench of 6 small cells in LAMMPS (81 atoms): 155 s on 4 vCPUs (AMD EPYC).", "r²SCAN relaxation, 6 runs (78 to 81 atoms): 39 to 71 s each on 16 vCPUs (AMD EPYC, Intel Xeon).", "r²SCAN single point, 6 runs (78 to 81 atoms): 5 to 8 s each on 16 vCPUs (AMD EPYC, Intel Xeon).", "HSE06 single point, 6 runs (78 to 81 atoms): 11 to 17 s each on 16 vCPUs (AMD EPYC)."]}